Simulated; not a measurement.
{"formula": "BaIr2GaGe", "space_group": "P4/nmm", "property": "plasma frequency and Fermi velocity", "method": {"name": "r²SCAN", "program": "The DFT code and BoltzTraP2 26.3.1", "known_error": "In our tests on 28 metals, its plasma frequencies missed the measured ones by 13% in the median and were mostly too high, most of all in the magnets Fe and FeSn, at 1.7 and 2.6 times the measured."}, "notes": ["BoltzTraP2 interpolated the bands from 252 irreducible k-points. The sums over the Fermi surface are at 300 K, without spin–orbit coupling. The plasma frequency is Drude's, unscreened. All electrons are taken to have one mean free path λ, which isn't calculated. Correlations that make electrons heavier are left out."], "values": {"plasma_frequency_eV": 3.74, "rms_fermi_velocity_1e5_m_per_s": 5.47, "resistivity_times_mean_free_path_1e-16_ohm_m2": 19.8, "lowest_plasma_frequency_eV": 3.47, "highest_plasma_frequency_eV": 3.86, "resistivity_times_mean_free_path_along_best_axis_1e-16_ohm_m2": 18.3, "resistivity_times_mean_free_path_along_worst_axis_1e-16_ohm_m2": 23.8}, "structure": {"origin_choice": 2, "cell": {"a": 4.299, "c": 10.755}, "sites": [["Ba", "2c", 0.25, 0.25, 0.2515], ["Ir", "2a", 0.75, 0.25, 0], ["Ir", "2c", 0.25, 0.25, 0.6295], ["Ga", "2b", 0.75, 0.25, 0.5], ["Ge", "2c", 0.25, 0.25, 0.8808]], "relaxed_in": "r²SCAN", "starting_structure": "a guess, made by putting other elements into a known structure and scaling its cell"}, "ground_state": {"method": "r²SCAN", "program": "dft", "energy_above_hull_meV_per_atom": 88, "magnetic_order": "none"}, "notes_on_the_results": {"notes": ["The plasma frequency is 3.86 eV in the ab plane and 3.47 along c, with a root mean square of 3.74. On their own k-mesh, these sums have 0.35 states per eV and atom at the Fermi level.", "The resistivity times λ is 18.3 × 10⁻¹⁶ Ω m² in the ab plane and 23.8 along c, with a harmonic mean of 19.8."]}, "run_times": {"this_property": ["r²SCAN single point with band energies (10 atoms, 256 k-points, bands at 50 k-points): 36 s on 4 vCPUs (Intel Xeon).", "r²SCAN single point with band energies, 4 runs (10 atoms, 256 k-points): from 5 s (bands at 112 k-points) to 24 s (bands at 320 k-points) on 16 vCPUs, summing to 45 s.", "BoltzTraP2, band interpolation and Boltzmann transport, 3 runs (10 atoms, 9 bands): from 4 s (50 irreducible k-points) to 6 s (252 irreducible k-points) on 4 vCPUs (AMD EPYC), summing to 15 s.", "Together these used 15 vCPU-minutes."]}}